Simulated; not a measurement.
{"formula": "Ag5MgSbO6", "space_group": "P-31c", "property": "effective masses", "method": {"name": "r²SCAN without spin–orbit coupling or phonons, as the bare bands' conductivity masses, averaged over each edge's carriers at 300 K", "program": "The DFT code and BoltzTraP2 26.3.1"}, "notes": ["A carrier's mass is the harmonic mean over directions.", "The distance to the next band is the least at one k-point, among the states within 0.1 eV of the edge.", "The remaining notes are on the crystal's structure and ground state.", "r²SCAN puts Cu's and Ag's filled d levels too high, so such a compound's gap is typically 0.8 to 1.5 eV too narrow, and can close."], "caution": "Some of these results are doubtful; see the notes after them.", "structure": {"cell": {"a": 5.649, "c": 12.541}, "sites": [["Ag", "4e", 0, 0, 0.1146], ["Ag", "6g", 0.5, 0, 0], ["Mg", "2c", "1/3", "2/3", 0.25], ["Sb", "2d", "2/3", "1/3", 0.25], ["O", "12i", 0.0147, 0.3981, 0.6615]], "relaxed_in": "r²SCAN", "starting_structure": "a guess, made by putting other elements into another crystal's structure, and relaxing or resizing it with learned potentials"}, "values": {"electron_mass_mₑ": 0.38, "electron_masses_by_direction_mₑ": {"in the ab plane": 0.44, "along c": 0.29}, "electron_density_of_states_mass_mₑ": 0.37, "effective_density_of_conduction_states_at_300_K_per_cm3": 5.7e+18, "conduction_bottom_at": "Γ", "distance_to_the_next_conduction_band_eV": 1.19, "hole_mass_mₑ": 1.2, "hole_masses_by_direction_mₑ": {"in the ab plane": 1.4, "along c": 1.0}, "hole_density_of_states_mass_mₑ": 2.7, "effective_density_of_valence_states_at_300_K_per_cm3": 1.1e+20, "valence_top_at": "Γ", "distance_to_the_next_valence_band_eV": 0.0}, "ground_state": {"method": "r²SCAN", "program": "dft", "energy_above_hull_meV_per_atom": 0, "magnetic_order": "none"}, "notes_on_the_results": {"notes": ["Two bands meet at the valence top, to within 5 meV.", "The gap of these bands, 0.36 eV, is well under HSE06's with spin–orbit coupling, 1.12, so a light band's mass is probably too light.", "The remaining notes are on the crystal's structure and ground state.", "The ground state's band edges weren't searched for again with spin–orbit coupling, so its gap with that may be too wide."], "on_the_method": {"known_error": "These bands' gap is far from HSE06's, which our tests don't cover, and a light band's mass can then be off by a factor of two or more."}}, "run_times": {"this_property": ["r²SCAN single point with band energies, 5 runs (26 atoms, 75 k-points): from 11 s (bands at 35 k-points) to 65 s (bands at 320 k-points) on 16 vCPUs (AMD EPYC), summing to 2.9 min.", "BoltzTraP2, band interpolation and Boltzmann transport (26 atoms, 5 bands, 383 irreducible k-points): 4 s on 4 vCPUs (Intel Xeon).", "Together these used 47 vCPU-minutes."]}}